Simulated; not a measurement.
{"formula": "Fr2TlAuCl6", "space_group": "Fm-3m", "property": "Bader charges", "method": {"name": "r²SCAN+rVV10, with Bader's analysis of the density", "program": "our DFT code", "known_error": "In our tests on over 100 crystals, our DFT code's and VASP's mean charges of an element differed by 0.01 e in the median, and by about 0.3 e at most, in perchlorates, where our DFT code's match a calculation with all the electrons."}, "notes": ["A Bader charge is not an oxidation state: in a salt it's usually smaller, and in an alloy it also counts how the atoms share the space.", "Our own script averages the atoms' charges, and gives any maximum of the density on a bond between two like atoms of a non-metal or metalloid to those atoms.", "Electrons between the atoms, as in an electride, count as an atom's unless the density has a maximum there.", "The values leave out spin–orbit coupling.", "The remaining notes are on the crystal's structure and ground state.", "Nearly all the compounds of Fr from which the hull is built are copies of like elements' compounds, so a missing competing phase is likelier than usual."], "caution": "The crystal's structure or ground state is in some doubt; see the notes after the results.", "structure": {"cell": {"a": 10.574}, "sites": [["Fr", "8c", 0.25, 0.25, 0.25], ["Tl", "4a", 0, 0, 0], ["Au", "4b", 0.5, 0.5, 0.5], ["Cl", "24e", 0.2549, 0, 0]], "relaxed_in": "r²SCAN+rVV10", "starting_structure": "a guess, made by putting other elements into another crystal's structure, with its cell estimated from like compounds, by learned potentials and a fit to DFT's volumes"}, "values": {"mean_charges_e": {"Fr": 0.89, "Tl": 1.12, "Au": 0.65, "Cl": -0.59}, "mean_basin_volumes_Å3": {"Fr": 40.8, "Tl": 20.1, "Au": 19.0, "Cl": 29.2}}, "ground_state": {"method": "r²SCAN+rVV10", "program": "our DFT code", "energy_above_hull_meV_per_atom": 49, "magnetic_order": "none"}, "notes_on_the_results": {"notes": ["The remaining notes are on the crystal's structure and ground state.", "In our runs, under 1% of the halogen-rich crystals that began from a measured structure were metals without moments. So the real crystal may distort, split its valences or take moments, and have a gap, though HSE06 seldom opened one in such a metal's own structure."]}, "run_times": {"this_property": ["Our DFT code, r²SCAN+rVV10 single point with Bader charges (10 atoms, 7×7×7 k-mesh): 43 s on 4 vCPUs (Intel Xeon)."]}}